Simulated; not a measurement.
{"property": "wetting of a surface by a metal: the energies of its first pseudomorphic layers", "metal": "W", "substrate": "Pt(110)", "series": ["Whole layers on Pt(110), by the metal", "Whole layers of W, by the substrate"], "slab": "The slab was cut from the bulk crystal, and its lowest 3 atoms are held. Its cell has 11 atoms.", "method": "Plane-wave PAW DFT, with a dipole correction, a 17×12 k-mesh shifted off Γ and 0.15 eV of Gaussian smearing, from which the energies are extrapolated to none. r²SCAN+rVV10 (cutoff 570 eV) chose the structures. PBEsol (420 eV), rev-vdW-DF2 (420 eV) and RPBE (420 eV) relaxed those again wherever they give a value, with no wider search. Each of these has its own lattice constant. In the DFT code each final energy had a search for lower electronic states with collinear spins, which doesn't try every magnetic order. There is no spin–orbit, zero-point or thermal term, and no vibrations were calculated. The free atom is in each method's lowest state, which needn't be the real atom's.", "search": "Each layer has one atom in the face's smallest cell. It was relaxed from each deep hollow of the best stack so far. The stacks of two and three were also built whole on the clean slab, with each layer in either of its two deepest places, and relaxed. Each method then relaxed the best again from a shifted start with no symmetry, while the other places may be saddles. The buried layer began as the first, with its atom and the substrate's top one swapped. The face's smallest cell allows nothing with a longer period, such as a slightly denser or looser layer, a dislocation, a ripple, or an alloy or antiferromagnetic order within a layer, any of which could lie lower. The clean face is unreconstructed too, which favours wetting where the real one reconstructs.", "definitions": "A layer's energy is the best stack's with it less the best without it, for each atom, over the unstrained bulk metal. If the first is negative, a whole layer is lower than large islands on this bare surface, so the metal wets it in equilibrium. If it's positive, this pseudomorphic layer alone doesn't wet.", "known_errors": "This method missed our own mark against measurements. In r²SCAN+rVV10 the first layer's sign gave the observed growth in 29 of 35 pairs, and wrongly said 'wets' in 1 and 'does not wet' in 5, while guessing that metals alone are wetted gets 29. Most of the latter misses are cobalt's. Real growth needn't be in equilibrium, and no nitride or carbide was among those pairs. On twelve of their own faces, metals' layers, which should be zero, were within 0.04 eV of it (about 1% of their cohesive energies). The smallest cell can hold a layer that isn't stable. ", "doubts": ["Some of these results are doubtful; see the notes after them."], "layers'_energies_over_the_bulk_metal_eV": {"layer 1": {"r²SCAN+rVV10": 0.38, "PBEsol": 0.36, "rev-vdW-DF2": 0.36, "RPBE": 0.48}, "layer 2": {"r²SCAN+rVV10": 0.58, "PBEsol": 0.49, "rev-vdW-DF2": 0.48, "RPBE": 0.54}, "layer 3": {"r²SCAN+rVV10": 0.37, "PBEsol": 0.32, "rev-vdW-DF2": 0.29, "RPBE": 0.28}}, "agreement_on_the_sign": {"layer 1": "all 4 methods agree", "layer 2": "all 4 methods agree", "layer 3": "all 4 methods agree"}, "first_layer's_change_of_the_surface_energy_J_per_m2": {"r²SCAN+rVV10": 0.56, "PBEsol": 0.53, "rev-vdW-DF2": 0.53, "RPBE": 0.68}, "first_layer's_binding_against_free_atoms_eV": {"r²SCAN+rVV10": 7.97, "PBEsol": 8.79, "rev-vdW-DF2": 8.37, "RPBE": 7.18}, "first_layer_buried_under_the_substrate's_top_layer_over_lying_on_it_eV": {"r²SCAN+rVV10": -1.16, "PBEsol": -1.21, "rev-vdW-DF2": -1.17, "RPBE": -1.19}, "free_atom's_unpaired_electrons": {"r²SCAN+rVV10": 6.0, "PBEsol": 6.0, "rev-vdW-DF2": 6.0, "RPBE": 6.0}, "bulk_metal_cohesive_energy_eV": {"r²SCAN+rVV10": 8.35, "PBEsol": 9.14, "rev-vdW-DF2": 8.73, "RPBE": 7.65}, "in_r²SCAN+rVV10": {"surface_cell_ang": [[2.776, 0.0], [0.0, 3.926]], "bulk_metal": "bcc, with a = 3.162 Å", "principal_strains_of_the_layers_percent": {"against fcc (110) at the same volume per atom": [-1.4, -1.4]}, "clean_slab": {"work_function_eV": 5.38}, "with 1 layer": {"neighbours_beneath_from_the_first_layer_up": ["1 Pt at 2.56 Å and 4 Pt at 2.62 Å, and straight above Pt at a depth of 2.56 Å"], "bader_charges_from_the_first_layer_up_e": [0.85], "Hirshfeld_moments_from_the_first_layer_up_muB": [-0.04], "top_layer's_d_band_centre_within_-10_to_8_eV_of_the_Fermi_level_eV": -0.51, "work_function_eV": 4.16, "atoms_ang": ["Pt 0.000 0.000 2.000", "Pt 1.388 1.963 3.388", "Pt 0.000 0.000 4.776", "Pt 1.389 1.963 6.175", "Pt 0.002 0.000 7.557", "Pt 1.390 1.963 8.953", "Pt 0.003 0.000 10.341", "Pt 1.392 1.963 11.748", "Pt 0.005 0.000 13.124", "Pt 1.393 1.963 14.549", "Pt 0.007 0.000 16.065", "W 1.395 1.963 17.112"]}, "with 2 layers": {"neighbours_beneath_from_the_first_layer_up": ["2 Pt at 2.70 Å, 1 Pt at 2.74 Å and 2 Pt at 2.77 Å, and straight above Pt at a depth of 2.74 Å", "2 W at 2.64 Å, 1 Pt at 2.73 Å and 2 W at 2.98 Å"], "bader_charges_from_the_first_layer_up_e": [0.64, 0.08], "Hirshfeld_moments_from_the_first_layer_up_muB": [0.01, -0.15], "top_layer's_d_band_centre_within_-10_to_8_eV_of_the_Fermi_level_eV": 0.2, "work_function_eV": 4.28, "atoms_ang": ["Pt 0.000 0.000 2.000", "Pt 1.388 1.963 3.388", "Pt 0.000 0.000 4.776", "Pt 1.388 1.963 6.179", "Pt 0.000 0.000 7.558", "Pt 1.387 1.963 8.950", "Pt 0.002 0.001 10.349", "Pt 1.394 1.964 11.741", "Pt 0.008 0.001 13.149", "Pt 1.397 1.963 14.551", "Pt 0.027 0.000 16.001", "W 1.347 1.963 17.295", "W 3.080 3.925 18.717"]}, "with 3 layers": {"neighbours_beneath_from_the_first_layer_up": ["3 Pt at 2.69 Å and 2 Pt at 2.71 Å, and straight above Pt at a depth of 2.69 Å", "1 Pt at 2.76 Å, 2 W at 2.77 Å and 2 W at 2.94 Å", "2 W at 2.55 Å, 1 W at 2.88 Å and 2 W at 2.95 Å"], "bader_charges_from_the_first_layer_up_e": [0.75, 0.12, -0.07], "Hirshfeld_moments_from_the_first_layer_up_muB": [0.04, 0.01, 0.26], "top_layer's_d_band_centre_within_-10_to_8_eV_of_the_Fermi_level_eV": 0.1, "work_function_eV": 4.45, "atoms_ang": ["Pt 0.000 0.000 2.000", "Pt 1.388 1.963 3.388", "Pt 0.000 0.000 4.776", "Pt 1.388 1.963 6.180", "Pt 0.000 0.000 7.560", "Pt 1.389 1.963 8.953", "Pt 0.000 0.000 10.351", "Pt 1.386 1.963 11.748", "Pt -0.009 0.000 13.147", "Pt 1.386 1.962 14.564", "Pt 0.010 0.000 16.026", "W 1.382 1.962 17.255", "W 2.945 3.925 18.786", "W 4.724 5.888 20.077"]}, "with the buried layer": {"top_atoms_ang": ["Pt 0.006 0.000 13.148", "Pt 1.393 1.963 14.520", "W 0.005 0.000 15.844", "Pt 1.393 1.963 17.192"]}}, "notes_on_the_results": {"doubts": ["The program questioned the state or energy of the stack of 1 in RPBE (unconfirmed_state), the stack of 2 in r²SCAN+rVV10 (unconfirmed_state), the stack of 2 in RPBE (unconfirmed_state), the stack of 3 in r²SCAN+rVV10 (unconfirmed_state), the buried layer in r²SCAN+rVV10 (unconfirmed_nonmagnetic_state) and the buried layer in RPBE (unconfirmed_nonmagnetic_state).", "The clean slab is magnetic in r²SCAN+rVV10, which may be an artefact, and the energies there include whatever of that magnetism the metal quenches."]}, "run_times": ["r²SCAN+rVV10 relaxation of a bulk metal in the DFT code, 2 runs (1 atoms): 10 to 11 s each on 8 vCPUs (AMD EPYC).", "r²SCAN+rVV10 relaxation of a clean slab (11 atoms): 303 s on 16 vCPUs (AMD EPYC).", "r²SCAN+rVV10 relaxation of whole layers, with the search for lower states, in the DFT code, 13 runs (12 to 14 atoms): 625 to 8,026 s each on 8 vCPUs (AMD EPYC, Intel Xeon).", "r²SCAN+rVV10 relaxation of whole layers from a shifted start, with no symmetry, in the DFT code, 4 runs (12 to 14 atoms): 94 to 514 s each on 8 vCPUs (AMD EPYC).", "PBEsol relaxation of a bulk metal in the DFT code, 2 runs (1 atoms): 7 to 8 s each on 8 vCPUs (AMD EPYC).", "PBEsol relaxation of a clean slab (11 atoms): 15 s on 16 vCPUs (AMD EPYC).", "PBEsol relaxation of whole layers, with the search for lower states, in the DFT code, 4 runs (12 to 14 atoms): 100 to 191 s each on 8 vCPUs (AMD EPYC).", "PBEsol relaxation of whole layers from a shifted start, with no symmetry, in the DFT code, 4 runs (12 to 14 atoms): 66 to 156 s each on 8 vCPUs (AMD EPYC).", "rev-vdW-DF2 relaxation of a bulk metal in the DFT code, 2 runs (1 atoms): 9 to 12 s each on 8 vCPUs (AMD EPYC).", "rev-vdW-DF2 relaxation of a clean slab (11 atoms): 21 s on 16 vCPUs (AMD EPYC).", "rev-vdW-DF2 relaxation of whole layers, with the search for lower states, in the DFT code, 4 runs (12 to 14 atoms): 181 to 222 s each on 8 vCPUs (AMD EPYC).", "rev-vdW-DF2 relaxation of whole layers from a shifted start, with no symmetry, in the DFT code, 4 runs (12 to 14 atoms): 62 to 138 s each on 8 vCPUs (AMD EPYC).", "RPBE relaxation of a bulk metal in the DFT code, 2 runs (1 atoms): 7 to 8 s each on 8 vCPUs (AMD EPYC).", "RPBE relaxation of a clean slab (11 atoms): 15 s on 16 vCPUs (AMD EPYC).", "RPBE relaxation of whole layers, with the search for lower states, in the DFT code, 4 runs (12 to 14 atoms): 240 to 380 s each on 8 vCPUs (AMD EPYC).", "RPBE relaxation of whole layers from a shifted start, with no symmetry, in the DFT code, 4 runs (12 to 14 atoms): 66 to 256 s each on 8 vCPUs (AMD EPYC, Intel Xeon).", "relaxation of a stack of layers in the DFT code, with no result as it ran out of memory, 5 runs: 4,865 to 13,601 s each on 8 vCPUs (Intel Xeon).", "r²SCAN+rVV10 relaxation of whole layers, with the search for lower states, in the DFT code, 5 runs (14 atoms): 1,497 to 6,119 s each on 16 vCPUs (AMD EPYC, AMD EPYC 9755, Intel Xeon).", "r²SCAN+rVV10 single point of a clean slab, with the search for lower states, in the DFT code (11 atoms): 325 s on 16 vCPUs (AMD EPYC).", "r²SCAN+rVV10 states of a free atom in the DFT code (1 atoms): 43 s on 8 vCPUs (AMD EPYC).", "PBEsol single point of a clean slab, with the search for lower states, in the DFT code (11 atoms): 51 s on 16 vCPUs (AMD EPYC).", "PBEsol states of a free atom in the DFT code (1 atoms): 13 s on 8 vCPUs (AMD EPYC).", "rev-vdW-DF2 single point of a clean slab, with the search for lower states, in the DFT code (11 atoms): 60 s on 16 vCPUs (AMD EPYC).", "rev-vdW-DF2 states of a free atom in the DFT code (1 atoms): 30 s on 8 vCPUs (AMD EPYC).", "RPBE single point of a clean slab, with the search for lower states, in the DFT code (11 atoms): 60 s on 16 vCPUs (AMD EPYC).", "RPBE states of a free atom in the DFT code (1 atoms): 13 s on 8 vCPUs (AMD EPYC)."]}